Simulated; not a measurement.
{"material": "Pnma CaSc₂O₄(001) on F-43m CdTe(110)", "family": "junctions of semiconductors and insulators", "design": {"substrate": "CdTe", "film": "CaSc2O4", "fit": 1}, "method": "One abrupt interface between two stoichiometric slabs in vacuum, at 0 K, with the film strained to the substrate. Indices are on the axes of each space group's standard setting. Each crystal was relaxed beforehand in r²SCAN+rVV10 in VASP. The learned potential PET-MAD ranked its faces and endings, and with D3 chose the arrangement, and but for magnetic metals and some other magnets set the film's thinning and inner displacements and each slab's far face, which DFT holds as they are. r²SCAN+rVV10 in our DFT code (PAW, 480 eV, dipole correction) relaxed up to 6 Å on each side of the interface, and the same atoms of each slab alone, for up to three pairs of endings. The values are those of the pair with the highest work of separation less the cost of its two cuts, which is the potential's less what the bare slabs gain in DFT. Band edges are those of the unstrained bulk crystals in HSE06, plus any spin–orbit shift from r²SCAN in VASP, lined up by the atoms' potentials in each slab's middle, and followed to the interface along any field there.", "check_against_measurements": {"summary": "The valence offsets were compared with published measurements on 103 pairs, whatever face was measured, and the conduction offsets on 40, many of them derived from measured gaps. They were 0.91 and 0.93 eV off (root mean square). Half of the valence offsets were within 0.38 eV, but 19 missed by over 1 eV, and the worst by 3.9 eV. Sorted afterwards, those with a face that is said to be made neutral by a partly filled plane, or with a warning of a field, did no better than predicting no change, and those with a gap of over 6 eV were about 1.2 eV off. The work and the dipole are unchecked. About a fifth of the library was added after this comparison: most of its magnets, ordered alloys and semimetals, every crystal of over 24 atoms, and those with Pr, Nd or a noble gas.", "properties": {"valence offset": {"bar": "missed, with a mean error in a change of 0.92 eV, against a bar of 0.35 and 1.76 for predicting no change", "least_change_taken_as_resolved": "0.95 eV"}, "conduction offset": {"bar": "missed, with a mean error in a change of 0.70 eV, against a bar of 0.35 and 1.42 for predicting no change", "least_change_taken_as_resolved": "0.95 eV"}}}, "known_limit": "Our DFT code often warns that a k-mesh, which is shifted off Γ, lacks the crystal's symmetry. For 107 bulk crystals with that warning, the HSE06 gaps were within 0.1 eV of VASP's. Its effect on the slabs is untested.", "warnings": ["Only those faces of CaSc₂O₄ that have small cells were tried, so it may have one of lower energy.", "Nothing tests how far the two crystals would react in time, or whether this interface could be grown. Other faces, endings or oxygen contents can give very different values."], "substrate": {"formula": "CdTe", "space_group": "F-43m", "lattice_lengths_A": [6.527, 6.527, 6.527], "face": "(110)", "cells_in_the_ending": 1, "outer_planes_before_relaxing": "CdTe, CdTe at 2.3 Å", "on_the_relaxed_bare_face": "each element's outermost atom lies at a depth of 0.0 Å for Te and 0.8 Å for Cd", "hse06_gap_eV": 1.29, "r2scan_rvv10_gap_without_spin_orbit_coupling_eV": 1.17, "spin_orbit_coupling_included": true, "bare_ionisation_energy_eV": 5.46, "bare_electron_affinity_eV": 4.16}, "film": {"formula": "CaSc2O4", "space_group": "Pnma", "lattice_lengths_A": [9.422, 3.139, 11.103], "face": "(001)", "cells_in_the_ending": 1, "outer_planes_before_relaxing": "O, CaO at 0.6 Å, Sc₂ at 1.2 Å, O at 1.6 Å", "on_the_relaxed_bare_face": "each element's outermost atom lies at a depth of 0.0 Å for O, 0.8 Å for Ca and 0.9 Å for Sc", "note": "The lattice lengths are the unstrained crystal's, and the bare levels the strained film's.", "hse06_gap_eV": 5.2, "r2scan_rvv10_gap_without_spin_orbit_coupling_eV": 3.99, "spin_orbit_coupling_included": false, "bare_ionisation_energy_eV": 6.83, "bare_electron_affinity_eV": 1.63}, "fit": "2 cells of CaSc₂O₄(001) on 2 of CdTe(110), with [010] along [001], in 60.2 Å² and 152 atoms; the film is strained by +4.0% and −2.0% in the plane and −0.6% along its normal", "values": {"valence_offset_eV": -1.91, "conduction_offset_eV": 2.0, "work_of_separation_J_per_m2": 0.56, "shortest_distance_across_A": 2.19, "interface_dipole_eV": -0.53, "alignment": "straddling (type I), with the lower conduction edge in CdTe and the higher valence edge in CdTe"}, "standard_errors": {}, "definitions": {"valence_offset_eV": "The film's valence edge less the substrate's.", "conduction_offset_eV": "The film's conduction edge less the substrate's.", "work_of_separation_J_per_m2": "The energy to part the interface into two relaxed slabs, with the film still strained.", "shortest_distance_across_A": "The shortest distance between an atom of the substrate and one of the film.", "interface_dipole_eV": "How far joining raises the film's levels against the substrate's, from where a common vacuum level puts them."}, "search": ["the learned potential PET-MAD, with D3's dispersion, relaxed 32 placings, and has a work of separation of 0.64 J/m² for this one", "CdTe ends, before relaxing and in one cell of its face, in CdTe, CdTe at 2.3 Å", "CaSc₂O₄ ends, before relaxing and in one cell of its face, in O, CaO at 0.6 Å, Sc₂ at 1.2 Å, O at 1.6 Å"], "other_endings": [], "bonding": "shortest distance across 2.19 Å (O–Cd, the film's atom first); contacts within 1.17 times their covalent radii and 0.7 Å of both atoms' shortest: O–Cd 1.7 per nm² at 2.19 Å, Ca–Te 3.3 per nm² at 3.22–3.51 Å", "structure": {"cell_A": [[0.0, 6.527, 0.0], [-9.23, 0.0, 0.0], [0.0, 0.0, 57.6]], "symbols": "Cd Te Cd Te Cd Te Cd Te Cd Te Cd Te Cd Te Cd Te Cd Te Cd Te Cd Te Cd Te Cd Te Cd Te Cd Te Cd Te Cd Te Cd Te Cd Te Cd Te O O Ca Sc Sc O O O O Sc Sc Ca O O O O Ca Sc Sc O O O O Sc Sc Ca O O O O Ca Sc Sc O O O O Sc Sc Ca O O O O Ca Sc Sc O O O O Sc Sc Ca O O O O Ca Sc Sc O O O O Sc Sc Ca O O O O Ca Sc Sc O O O O Sc Sc Ca O O O O Ca Sc Sc O O O O Sc Sc Ca O O O O Ca Sc Sc O O O O Sc Sc Ca O O", "substrate_atoms": 40, "positions_from_the_learned_potential_A": [[-2.31, 3.73, 7.54], [-4.62, 5.04, 6.74], [-4.62, 6.46, 9.16], [-2.31, 1.58, 9.29], [-2.31, 3.26, 11.55], [-4.62, 4.9, 11.55], [-4.62, 6.53, 13.86], [-2.31, 1.63, 13.86], [-2.31, 3.26, 16.16], [-4.62, 4.9, 16.16], [-4.62, 0.0, 18.47], [-2.31, 1.63, 18.47], [-2.31, 3.26, 20.78], [-4.62, 4.9, 20.78], [-4.62, 0.0, 23.09], [-2.31, 1.63, 23.09], [-2.43, 3.24, 25.43], [-4.6, 5.02, 25.51], [-4.7, 0.22, 27.77], [-2.18, 1.61, 27.74], [-6.93, 3.73, 7.54], [-0.0, 5.04, 6.74], [-0.0, 6.46, 9.16], [-6.93, 1.58, 9.29], [-6.92, 3.26, 11.55], [0.0, 4.9, 11.55], [-9.23, 6.53, 13.86], [-6.92, 1.63, 13.86], [-6.92, 3.26, 16.16], [-9.23, 4.9, 16.16], [0.0, 0.0, 18.47], [-6.92, 1.63, 18.47], [-6.92, 3.26, 20.78], [0.0, 4.9, 20.78], [0.0, 0.0, 23.09], [-6.92, 1.63, 23.09], [-6.78, 3.26, 25.37], [-9.23, 4.73, 25.26], [-9.06, 0.39, 26.89], [-6.98, 1.89, 27.76], [-8.95, 6.18, 50.86], [-2.54, 1.28, 50.3], [-6.89, 6.18, 50.09], [-3.57, 6.18, 49.78], [-0.5, 1.29, 49.98], [-5.19, 1.29, 49.73], [-7.88, 1.29, 48.76], [-1.07, 6.18, 48.38], [-3.87, 6.18, 47.82], [-8.5, 6.18, 47.41], [-5.28, 1.29, 47.48], [-2.18, 1.28, 47.04], [-6.46, 6.18, 46.76], [-9.0, 1.29, 46.25], [-4.41, 1.29, 45.56], [-1.9, 6.19, 45.09], [-6.85, 1.28, 44.86], [-0.66, 1.3, 44.39], [-3.88, 6.18, 44.38], [-8.49, 6.18, 44.03], [-5.74, 6.19, 43.41], [-3.42, 1.29, 42.94], [-0.67, 1.3, 42.32], [-5.28, 1.3, 41.97], [-8.49, 6.18, 41.96], [-2.31, 6.19, 41.49], [-7.26, 1.29, 41.26], [-4.74, 6.19, 40.79], [-0.12, 6.19, 40.04], [-2.64, 1.29, 39.57], [-6.92, 6.19, 39.34], [-3.88, 6.18, 38.87], [-0.66, 1.3, 38.86], [-5.28, 1.3, 38.51], [-8.03, 1.29, 37.89], [-1.12, 6.19, 37.42], [-3.87, 6.18, 36.8], [-8.49, 6.18, 36.45], [-5.28, 1.3, 36.44], [-2.24, 1.28, 35.97], [-6.52, 6.19, 35.74], [-9.03, 1.29, 35.27], [-4.37, 1.29, 34.58], [-1.85, 6.19, 34.07], [-6.82, 1.29, 33.77], [-0.68, 1.29, 33.35], [-3.87, 6.18, 33.43], [-8.5, 6.16, 33.03], [-5.66, 6.16, 32.48], [-3.31, 1.28, 32.03], [-0.62, 1.27, 31.17], [-5.17, 1.33, 30.97], [-8.29, 6.17, 31.08], [-2.32, 6.22, 30.64], [-7.18, 1.27, 30.81], [-4.49, 6.19, 29.88], [-8.95, 2.92, 50.86], [-2.54, 4.55, 50.3], [-6.89, 2.92, 50.09], [-3.57, 2.92, 49.78], [-0.5, 4.55, 49.98], [-5.19, 4.55, 49.73], [-7.88, 4.55, 48.76], [-1.07, 2.92, 48.38], [-3.87, 2.92, 47.82], [-8.5, 2.92, 47.41], [-5.28, 4.55, 47.48], [-2.18, 4.55, 47.04], [-6.46, 2.92, 46.76], [-9.0, 4.55, 46.25], [-4.41, 4.55, 45.56], [-1.9, 2.93, 45.09], [-6.85, 4.54, 44.86], [-0.66, 4.56, 44.39], [-3.88, 2.92, 44.38], [-8.49, 2.92, 44.03], [-5.74, 2.93, 43.41], [-3.42, 4.55, 42.94], [-0.67, 4.56, 42.32], [-5.28, 4.56, 41.97], [-8.49, 2.92, 41.96], [-2.31, 2.93, 41.49], [-7.26, 4.55, 41.26], [-4.74, 2.93, 40.79], [-0.12, 2.93, 40.04], [-2.64, 4.55, 39.57], [-6.92, 2.93, 39.34], [-3.88, 2.92, 38.87], [-0.66, 4.56, 38.86], [-5.28, 4.56, 38.51], [-8.03, 4.55, 37.89], [-1.12, 2.93, 37.42], [-3.87, 2.92, 36.8], [-8.49, 2.92, 36.45], [-5.28, 4.56, 36.44], [-2.24, 4.55, 35.97], [-6.52, 2.93, 35.74], [-9.03, 4.55, 35.27], [-4.35, 4.55, 34.59], [-1.85, 2.92, 34.07], [-6.82, 4.55, 33.81], [-0.69, 4.55, 33.35], [-3.86, 2.93, 33.44], [-8.51, 2.95, 32.98], [-5.67, 2.94, 32.5], [-3.29, 4.58, 32.03], [-0.64, 4.58, 31.1], [-5.19, 4.54, 30.94], [-8.29, 2.92, 31.0], [-2.33, 2.93, 30.64], [-7.2, 4.55, 30.58], [-4.48, 2.93, 29.99]], "relaxed_positions_A": [[-2.31, 3.73, 7.54], [-4.62, 5.04, 6.74], [-4.62, 6.46, 9.16], [-2.31, 1.58, 9.29], [-2.31, 3.26, 11.55], [-4.62, 4.9, 11.55], [-4.62, 6.53, 13.86], [-2.31, 1.63, 13.86], [-2.31, 3.26, 16.16], [-4.62, 4.9, 16.16], [-4.62, 0.0, 18.47], [-2.31, 1.63, 18.47], [-2.31, 3.26, 20.78], [-4.62, 4.9, 20.78], [-4.62, 0.0, 23.09], [-2.31, 1.63, 23.09], [-2.42, 3.24, 25.43], [-4.6, 5.01, 25.5], [-4.71, 0.22, 27.77], [-2.18, 1.62, 27.73], [-6.93, 3.73, 7.54], [-0.0, 5.04, 6.74], [-0.0, 6.46, 9.16], [-6.93, 1.58, 9.29], [-6.92, 3.26, 11.55], [0.0, 4.9, 11.55], [-9.23, 6.53, 13.86], [-6.92, 1.63, 13.86], [-6.92, 3.26, 16.16], [-9.23, 4.9, 16.16], [0.0, 0.0, 18.47], [-6.92, 1.63, 18.47], [-6.92, 3.26, 20.78], [0.0, 4.9, 20.78], [0.0, 0.0, 23.09], [-6.92, 1.63, 23.09], [-6.78, 3.27, 25.37], [-9.23, 4.74, 25.26], [-9.07, 0.41, 26.87], [-6.98, 1.89, 27.76], [-8.95, 6.18, 50.88], [-2.54, 1.29, 50.31], [-6.89, 6.18, 50.1], [-3.57, 6.18, 49.8], [-0.5, 1.29, 50.0], [-5.19, 1.29, 49.74], [-7.88, 1.29, 48.78], [-1.07, 6.18, 48.4], [-3.87, 6.18, 47.84], [-8.5, 6.18, 47.43], [-5.28, 1.29, 47.49], [-2.18, 1.29, 47.06], [-6.46, 6.18, 46.78], [-9.0, 1.29, 46.26], [-4.41, 1.29, 45.58], [-1.9, 6.19, 45.1], [-6.85, 1.28, 44.88], [-0.66, 1.3, 44.41], [-3.88, 6.18, 44.4], [-8.49, 6.18, 44.05], [-5.74, 6.2, 43.43], [-3.42, 1.29, 42.96], [-0.67, 1.3, 42.34], [-5.28, 1.3, 41.99], [-8.49, 6.18, 41.98], [-2.31, 6.2, 41.51], [-7.26, 1.29, 41.28], [-4.74, 6.19, 40.81], [-0.12, 6.19, 40.06], [-2.64, 1.29, 39.59], [-6.92, 6.2, 39.36], [-3.88, 6.18, 38.89], [-0.66, 1.3, 38.88], [-5.28, 1.3, 38.53], [-8.03, 1.29, 37.91], [-1.12, 6.2, 37.44], [-3.87, 6.18, 36.82], [-8.49, 6.18, 36.47], [-5.28, 1.3, 36.46], [-2.24, 1.28, 35.99], [-6.52, 6.19, 35.76], [-9.03, 1.29, 35.29], [-4.37, 1.29, 34.59], [-1.85, 6.19, 34.08], [-6.82, 1.29, 33.79], [-0.67, 1.29, 33.38], [-3.87, 6.18, 33.44], [-8.49, 6.16, 33.05], [-5.66, 6.16, 32.49], [-3.31, 1.28, 32.05], [-0.63, 1.27, 31.18], [-5.18, 1.33, 30.99], [-8.3, 6.17, 31.08], [-2.32, 6.22, 30.67], [-7.2, 1.28, 30.83], [-4.48, 6.19, 29.88], [-8.95, 2.92, 50.88], [-2.54, 4.55, 50.31], [-6.89, 2.92, 50.1], [-3.57, 2.92, 49.8], [-0.5, 4.55, 50.0], [-5.19, 4.55, 49.74], [-7.88, 4.55, 48.78], [-1.07, 2.92, 48.4], [-3.87, 2.92, 47.84], [-8.5, 2.92, 47.43], [-5.28, 4.56, 47.49], [-2.18, 4.55, 47.06], [-6.46, 2.92, 46.78], [-9.0, 4.55, 46.26], [-4.41, 4.55, 45.58], [-1.9, 2.93, 45.1], [-6.85, 4.55, 44.88], [-0.66, 4.57, 44.41], [-3.88, 2.92, 44.4], [-8.49, 2.92, 44.05], [-5.74, 2.93, 43.43], [-3.42, 4.55, 42.96], [-0.67, 4.56, 42.34], [-5.28, 4.56, 41.99], [-8.49, 2.92, 41.98], [-2.31, 2.93, 41.51], [-7.26, 4.55, 41.28], [-4.74, 2.93, 40.81], [-0.12, 2.93, 40.06], [-2.64, 4.55, 39.59], [-6.92, 2.93, 39.36], [-3.88, 2.92, 38.89], [-0.66, 4.56, 38.88], [-5.28, 4.57, 38.53], [-8.03, 4.55, 37.91], [-1.12, 2.93, 37.44], [-3.87, 2.92, 36.82], [-8.49, 2.92, 36.47], [-5.28, 4.56, 36.46], [-2.24, 4.55, 35.99], [-6.52, 2.93, 35.76], [-9.03, 4.55, 35.29], [-4.35, 4.55, 34.61], [-1.85, 2.92, 34.07], [-6.82, 4.55, 33.83], [-0.67, 4.55, 33.37], [-3.87, 2.93, 33.45], [-8.5, 2.94, 33.01], [-5.67, 2.94, 32.5], [-3.31, 4.58, 32.04], [-0.64, 4.57, 31.13], [-5.2, 4.53, 30.95], [-8.31, 2.92, 31.02], [-2.34, 2.92, 30.67], [-7.21, 4.55, 30.6], [-4.48, 2.92, 30.01]], "largest_force_eV_per_A": 0.04}, "run_times": ["structure search with the learned potential PET-MAD and D3 (152 atoms): 242 s on 16 vCPUs (Intel Xeon).", "r²SCAN+rVV10 potentials and edges of a bulk crystal in our DFT code, 2 runs (2 to 28 atoms): 4 to 17 s each on 16 vCPUs (AMD EPYC, Intel Xeon).", "HSE06 band edges of a bulk crystal in our DFT code (2 atoms): 9 s on 16 vCPUs (AMD EPYC).", "HSE06 band edges of a bulk crystal in our DFT code (28 atoms): 17 s on 60 vCPUs (AMD EPYC).", "r²SCAN+rVV10 relaxation of a slab in our DFT code, 3 runs (40 to 152 atoms): 42 to 406 s each on 16 vCPUs (AMD EPYC, Intel Xeon).", "r²SCAN+rVV10 single point of a slab in our DFT code, 3 runs (40 to 152 atoms): 36 to 259 s each on 16 vCPUs (AMD EPYC, Intel Xeon)."]}